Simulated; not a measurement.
{"formula": "CsK2At3", "space_group": "P-3m1", "property": "relaxed structure and formation energy", "method": {"name": "r²SCAN+rVV10", "program": "our DFT code", "known_error": "On compounds with a large volume per atom in our tests, it missed measured formation enthalpies by 0.06 eV per atom and volumes by 1.7% on average."}, "notes": ["A learned potential took the relaxation's first steps, and DFT finished it. No distortion of lower symmetry was looked for, except any that an order of spins or orbitals brings, so the crystal may be unstable against one.", "The values with spin–orbit coupling rest on a further run, with no atom moved. All the others leave it out. In our tests on six compounds, our DFT code and VASP differed by 0.01 eV per atom on average in the coupling's effect on the formation energy.", "The hull is built from a list of measured and predicted phases of these elements, in the same method. Most of those were relaxed by a learned potential and then loosely by DFT, which in a few left the potential's cell as it was.", "A label such as At1 counts that element's sites, in the structure's order.", "The formation energy is relative to bcc Cs, bcc K and solid At₂ (a calculated form, as the solid has never been made).", "Our list of phases has no other structure of this formula, so none was compared.", "Nearly all the compounds of At from which the hull is built are copies of like elements' compounds, so a missing competing phase is likelier than usual.", "Spin–orbit coupling, left out unless a result names it, is strong in At. In our r²SCAN tests it raised four astatides' formation energies by 0.2 eV per At atom, lowered KAtF₄'s by as much, and narrowed the astatides' gaps by up to 0.9 eV.", "Astatine has no stable isotope, so this crystal is radioactive.", "The gap in r²SCAN+rVV10 is typically 20 to 30% too narrow, by our tests.", "With spin–orbit coupling a gap in r²SCAN+rVV10 is usually too narrow, so it needn't be nearer the real one than the gap without."], "structure": {"cell": {"a": 5.202, "c": 12.928}, "sites": [["Cs", "1a", 0, 0, 0], ["K", "2d", "1/3", "2/3", 0.3446], ["At", "1b", 0, 0, 0.5], ["At", "2d", "1/3", "2/3", 0.8102]], "relaxed_in": "r²SCAN+rVV10", "before_relaxation": {"source": "a guess, made by putting other elements into another crystal's structure, with its cell estimated from like compounds, by learned potentials and a fit to DFT's volumes", "space_group": "P-3m1", "cell": {"a": 5.284, "c": 13.059}, "sites": [["Cs", "1a", 0, 0, 0], ["K", "2d", "1/3", "2/3", 0.3474], ["At", "1b", 0, 0, 0.5], ["At", "2d", "1/3", "2/3", 0.8008]]}}, "values": {"formation_energy_eV_per_atom": -1.513, "energy_above_hull_meV_per_atom": 19, "band_gap_eV": 3.54, "gap_is_direct": true, "least_direct_gap_eV": 3.54, "density_g_per_cm3": 4.61, "volume_Å3_per_atom": 50.5, "magnetic_order": "none", "formation_energy_with_spin_orbit_eV_per_atom": -1.4, "band_gap_with_spin_orbit_eV": 2.71, "least_direct_gap_with_spin_orbit_eV": 2.71, "dimensions_of_bonding": 3, "is_polar": false, "nearest_neighbours_Å": {"K–At": 3.61, "Cs–At": 3.88}, "neighbours": {"Cs": "6 At at 3.88 Å [CsAt₆ octahedron, angles 84 to 96°]", "K": "6 At at 3.61 Å [KAt₆ octahedron]", "At1": "6 K at 3.61 Å", "At2": "3 K at 3.61 Å and 3 Cs at 3.88 Å"}, "lowest_mixture_of_other_formulas": [{"formula": "KAt", "space_group": "Fm-3m", "share_of_atoms": 0.667, "formation_energy_eV_per_atom": -1.491, "structure_is_by_analogy": true}, {"formula": "CsAt", "space_group": "Pm-3m", "share_of_atoms": 0.333, "formation_energy_eV_per_atom": -1.614, "structure_is_by_analogy": true}], "energy_above_that_mixture_meV_per_atom": 19}, "notes_on_the_results": {"notes": ["The relaxed crystal is itself among the listed phases, one built by analogy with a form of CsK₂I₃.", "No moments survive from a start with parallel spins.", "The band gap is direct, at Γ."]}, "run_times": {"relaxation_and_ground_state": ["The learned potential PET-MAD, first guess at the structure, which DFT may not use (6 atoms): 13 s on 4 vCPUs (AMD EPYC).", "Our DFT code, r²SCAN+rVV10 single point, 2 runs (6 atoms, 36 k-points): 18 s and 44 s (spin-polarised) on 4 vCPUs (Intel Xeon).", "Our DFT code, r²SCAN+rVV10 relaxation (6 atoms, 36 k-points, 26 steps): 5.2 min on 4 vCPUs (Intel Xeon).", "Our DFT code, r²SCAN+rVV10 relaxation (6 atoms, 144 k-points, 3 steps): 14 s on 16 vCPUs (Intel Xeon).", "Our DFT code, r²SCAN+rVV10 single point with band energies, 2 runs (6 atoms, 36 k-points): 18 s (bands at 3 k-points) and 32 s (bands at 51 k-points) on 4 vCPUs (Intel Xeon).", "Our DFT code, r²SCAN+rVV10+SOC single point with band energies, 2 runs (6 atoms, 36 k-points): 41 s (bands at 7 k-points) and 1.9 min (with a search for the band edges over many further k-points) on 16 vCPUs (Intel Xeon).", "Together these used 74 vCPU-minutes."]}}